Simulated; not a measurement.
{"material": "Pm-3m ScPt(110) on Fm-3m SrO(100)", "family": "metals on semiconductors and insulators", "design": {"substrate": "SrO", "film": "ScPt", "fit": 1}, "method": "One abrupt interface between two stoichiometric slabs in vacuum, at 0 K, with the film strained to the substrate. Indices are on the axes of each space group's standard setting. Each crystal was relaxed beforehand in r²SCAN+rVV10 in VASP. The learned potential PET-MAD ranked its faces and endings, and with D3 chose the arrangement, and but for magnetic metals and some other magnets set the film's thinning and inner displacements and each slab's far face, which DFT holds as they are. r²SCAN+rVV10 in our DFT code (PAW, 480 eV, dipole correction) relaxed up to 6 Å on each side of the interface, and the same atoms of each slab alone, for up to three pairs of endings. The values are those of the pair with the highest work of separation less the cost of its two cuts, which is the potential's less what the bare slabs gain in DFT. Band edges are those of the unstrained bulk crystals in HSE06, plus any spin–orbit shift from r²SCAN in VASP, lined up by the atoms' potentials in each slab's middle, and followed to the interface along any field there.", "check_against_measurements": {"summary": "The barriers were compared with published measurements on 249 pairs, whatever face was measured and with a pair's two barriers related by its measured gap, and were 0.45 eV off for electrons and 0.53 for holes (root mean square), with the largest misses on wide gaps. Their differences between two substrates under one metal beat predicting none, though for electrons only narrowly without the gaps of over 5 eV, but those between two metals on one substrate didn't: they were 0.44 eV off against 0.38, though 70% of those measured at 0.2 eV or more had the right sign. The works were compared with those of 62 pairs, mostly from liquid drops on ceramics or glass and then raised by 28% (the median by which the solid metals' calculated surface energies exceed their liquids' measured surface tensions), and were 0.76 J/m² too high on average, most of all on nitrides, SiC and diamond, and their differences were worse than predicting none (1.04 against 0.54 J/m²). The dipole is unchecked. Where two metals' barriers were calculated to differ by 0.65 eV or more, the measured difference was typically a third of that, so a ranking of metals is the calculation's, and may not hold in real contacts. The 25 electron barriers that were calculated at 0.6 eV or less, with 1.5 eV or more for holes, were 0.5 eV too low on average. About a fifth of the library was added after this comparison: most of its magnets, ordered alloys and semimetals, every crystal of over 24 atoms, and those with Pr, Nd or a noble gas. Eleven electron barriers with those metals, seven of them Cr's, were then 0.77 eV off, or 0.43 without Cr on BN, which was 2.2 eV too low. Three more were stopped unfinished.", "properties": {"electron barrier": {"bar": "missed, with an error in a change of substrate of 0.63 eV, against a bar of 0.40 and 1.31 for predicting no change", "least_change_taken_as_resolved": "0.65 eV"}, "hole barrier": {"bar": "missed, with an error in a change of substrate of 0.80 eV, against a bar of 0.40 and 1.71 for predicting no change", "least_change_taken_as_resolved": "0.8 eV"}}, "failed": {"a barrier's change between two metals on one substrate": "an error of 0.44 eV, against a bar of 0.40 and 0.38 for predicting no change", "work of separation": "an error in a change of 1.04 J/m², against a bar of 0.45 and 0.54 for predicting no change"}}, "known_limit": "Against measurements of liquid metals on crystals with a gap, this method's works of separation did worse than predicting no change. They are those of ideal, clean faces, and can be many times the measured ones, above all on diamond, SiC and nitrides. Our DFT code often warns that a k-mesh, which is shifted off Γ, lacks the crystal's symmetry. For 107 bulk crystals with that warning, the HSE06 gaps were within 0.1 eV of VASP's. Its effect on the slabs is untested.", "warnings": ["Nothing tests how far the two crystals would react in time, or whether this interface could be grown. Other faces, endings or oxygen contents can give very different values."], "caution": "Some of these results are doubtful; see the notes after them.", "substrate": {"formula": "SrO", "space_group": "Fm-3m", "lattice_lengths_A": [5.149, 5.149, 5.149], "face": "(100)", "cells_in_the_ending": 1, "outer_planes_before_relaxing": "SrO, SrO at 2.6 Å", "on_the_relaxed_bare_face": "each element's outermost atom lies at a depth of 0.0 Å for Sr and 0.1 Å for O", "hse06_gap_eV": 4.77, "r2scan_rvv10_gap_without_spin_orbit_coupling_eV": 3.75, "spin_orbit_coupling_included": true, "bare_ionisation_energy_eV": 4.81, "bare_electron_affinity_eV": 0.04}, "film": {"formula": "ScPt", "space_group": "Pm-3m", "lattice_lengths_A": [3.282, 3.282, 3.282], "face": "(110)", "cells_in_the_ending": 1, "outer_planes_before_relaxing": "ScPt, ScPt at 2.3 Å", "on_the_relaxed_bare_face": "each element's outermost atom lies at a depth of 0.0 Å for Sc and 0.3 Å for Pt", "note": "The lattice lengths are the unstrained crystal's, and the bare levels the strained film's.", "bare_work_function_eV": 3.67}, "fit": "8 cells of ScPt(110) on 9 of SrO(100), with [1-1-1] along [011], in 119.3 Å² and 206 atoms; the film is strained by +1.9% and −3.9% in the plane and +1.1% along its normal", "values": {"electron_barrier_eV": 0.94, "hole_barrier_eV": 3.84, "work_of_separation_J_per_m2": 0.92, "shortest_distance_across_A": 2.03, "interface_dipole_eV": 2.7}, "standard_errors": {}, "definitions": {"electron_barrier_eV": "The substrate's conduction edge less the Fermi level.", "hole_barrier_eV": "The Fermi level less the substrate's valence edge.", "work_of_separation_J_per_m2": "The energy to part the interface into two relaxed slabs, with the film still strained.", "shortest_distance_across_A": "The shortest distance between an atom of the substrate and one of the film.", "interface_dipole_eV": "How far joining raises the film's levels against the substrate's, from where a common vacuum level puts them."}, "search": ["the learned potential PET-MAD, with D3's dispersion, relaxed 32 placings, and has a work of separation of 1.03 J/m² for this one", "SrO ends, before relaxing and in one cell of its face, in SrO, SrO at 2.6 Å", "ScPt ends, before relaxing and in one cell of its face, in ScPt, ScPt at 2.3 Å"], "other_endings": [], "bonding": "shortest distance across 2.03 Å (Sc–O, the film's atom first); contacts within 1.17 times their covalent radii and 0.7 Å of both atoms' shortest: Sc–O 3.4 per nm² at 2.03–2.09 Å, Pt–Sr 8.4 per nm² at 3.20–3.86 Å, Sc–Sr 4.2 per nm² at 3.30–3.88 Å", "structure": {"cell_A": [[-10.922, 0.0, 0.0], [-3.641, -10.922, 0.0], [0.0, 0.0, 40.96]], "symbols": "Sr O Sr O Sr O Sr O Sr O Sr O Sr O Sr O Sr O Sr O Sr O Sr O Sr O Sr O Sr O Sr O Sr O Sr O Sr O Sr O Sr O Sr O Sr O Sr O Sr O Sr O Sr O Sr O Sr O Sr O Sr O Sr O Sr O Sr O Sr O Sr O Sr O Sr O Sr O Sr O Sr O Sr O Sr O Sr O Sr O Sr O Sr O Sr O Sr O Sr O Sr O Sr O Sr O Sr O Sr O Sr O Sr O Sr O Sr O Sr O Sr O Sr O Sr O Sc Pt Sc Pt Sc Pt Sc Pt Sc Pt Sc Pt Sc Pt Sc Pt Sc Pt Sc Pt Sc Pt Sc Pt Sc Pt Sc Pt Sc Pt Sc Pt Sc Pt Sc Pt Sc Pt Sc Pt Sc Pt Sc Pt Sc Pt Sc Pt Sc Pt Sc Pt Sc Pt Sc Pt Sc Pt Sc Pt Sc Pt Sc Pt Sc Pt Sc Pt Sc Pt Sc Pt Sc Pt Sc Pt Sc Pt Sc Pt", "substrate_atoms": 126, "positions_from_the_learned_potential_A": [[-10.92, -7.28, 6.57], [-9.1, -5.47, 6.64], [-9.1, -5.46, 9.12], [-10.92, -7.28, 9.12], [-10.92, -7.28, 11.7], [-9.1, -5.46, 11.7], [-9.1, -5.46, 14.27], [-10.92, -7.28, 14.27], [-10.92, -7.28, 16.85], [-9.1, -5.46, 16.85], [-9.1, -5.5, 19.41], [-10.96, -7.33, 19.41], [-10.89, -7.24, 22.18], [-9.13, -5.52, 21.85], [-10.92, -3.64, 6.57], [-9.1, -1.82, 6.64], [-9.1, -1.82, 9.12], [-10.92, -3.64, 9.12], [-10.92, -3.64, 11.7], [-9.1, -1.82, 11.7], [-9.1, -1.82, 14.27], [-10.92, -3.64, 14.27], [-10.92, -3.64, 16.85], [-9.1, -1.82, 16.85], [-9.12, -1.83, 19.36], [-10.96, -3.62, 19.45], [-10.84, -3.68, 21.93], [-9.13, -1.8, 21.71], [-7.28, -7.28, 6.57], [-5.46, -5.47, 6.64], [-5.46, -5.46, 9.12], [-7.28, -7.28, 9.12], [-7.28, -7.28, 11.7], [-5.46, -5.46, 11.7], [-5.46, -5.46, 14.27], [-7.28, -7.28, 14.27], [-7.28, -7.28, 16.85], [-5.46, -5.46, 16.85], [-5.44, -5.43, 19.45], [-7.22, -7.22, 19.46], [-7.28, -7.37, 22.03], [-5.32, -5.23, 22.43], [-7.28, -3.64, 6.57], [-5.46, -1.82, 6.64], [-5.46, -1.82, 9.12], [-7.28, -3.64, 9.12], [-7.28, -3.64, 11.7], [-5.46, -1.82, 11.7], [-5.46, -1.82, 14.27], [-7.28, -3.64, 14.27], [-7.28, -3.64, 16.85], [-5.46, -1.82, 16.85], [-5.48, -1.84, 19.38], [-7.22, -3.66, 19.47], [-7.5, -3.63, 22.1], [-5.85, -1.73, 22.61], [-10.92, -10.92, 6.57], [-9.1, -9.11, 6.64], [-9.1, -9.1, 9.12], [-10.92, -10.92, 9.12], [-7.28, 0.0, 11.7], [-9.1, -9.1, 11.7], [-9.1, -9.1, 14.27], [-7.28, 0.0, 14.27], [-7.28, 0.0, 16.85], [-9.1, -9.1, 16.85], [-9.09, -9.07, 19.38], [-10.92, -10.91, 19.4], [-10.93, -10.86, 21.86], [-9.05, -9.1, 21.75], [-3.64, -7.28, 6.57], [-12.74, -5.47, 6.64], [-1.82, -5.46, 9.12], [-3.64, -7.28, 9.12], [-3.64, -7.28, 11.7], [-1.82, -5.46, 11.7], [-1.82, -5.46, 14.27], [-3.64, -7.28, 14.27], [-3.64, -7.28, 16.85], [-12.74, -5.46, 16.85], [-12.73, -5.49, 19.42], [-3.65, -7.31, 19.54], [-3.67, -7.34, 22.09], [-12.76, -5.52, 21.8], [-3.64, -3.64, 6.57], [-1.82, -1.82, 6.64], [-1.82, -1.82, 9.12], [-3.64, -3.64, 9.12], [-3.64, -3.64, 11.7], [-1.82, -1.82, 11.7], [-1.82, -1.82, 14.27], [-3.64, -3.64, 14.27], [-3.64, -3.64, 16.85], [-1.82, -1.82, 16.85], [-1.81, -1.8, 19.39], [-3.65, -3.56, 19.56], [-3.37, -3.67, 22.18], [-1.64, -1.79, 22.46], [-7.28, -10.92, 6.57], [-5.46, -9.11, 6.64], [-5.46, -9.1, 9.12], [-7.28, -10.92, 9.12], [-3.64, 0.0, 11.7], [-5.46, -9.1, 11.7], [-5.46, -9.1, 14.27], [-3.64, 0.0, 14.27], [-3.64, 0.0, 16.85], [-5.46, -9.1, 16.85], [-5.47, -9.11, 19.42], [-3.66, -0.11, 19.53], [-7.36, -10.85, 22.08], [-5.52, -9.15, 21.8], [-3.64, -10.92, 6.57], [-12.74, -9.11, 6.64], [-12.74, -9.1, 9.12], [-3.64, -10.92, 9.12], [0.0, 0.0, 11.7], [-12.74, -9.1, 11.7], [-12.74, -9.1, 14.27], [0.0, 0.0, 14.27], [0.0, 0.0, 16.85], [-12.74, -9.1, 16.85], [-12.75, -9.09, 19.34], [-14.56, -10.9, 19.44], [-14.52, -10.9, 22.08], [-12.65, -9.21, 22.53], [-10.37, -4.4, 34.39], [-11.28, -7.13, 34.1], [-12.19, -5.76, 32.0], [-9.46, -5.77, 32.04], [-10.36, -4.4, 29.69], [-11.27, -7.13, 29.69], [-12.17, -5.74, 27.46], [-9.39, -5.63, 27.42], [-10.4, -4.35, 25.21], [-11.25, -7.04, 25.33], [-3.09, -7.13, 34.39], [-4.0, -9.86, 34.1], [-4.91, -8.5, 32.0], [-13.1, -8.5, 32.04], [-3.08, -7.13, 29.69], [-3.99, -9.86, 29.69], [-4.89, -8.57, 27.48], [-13.1, -8.61, 27.36], [-3.06, -7.07, 25.33], [-4.08, -9.93, 25.22], [-4.91, -4.4, 34.39], [-5.82, -7.13, 34.1], [-6.73, -5.76, 32.0], [-4.0, -5.77, 32.04], [-4.9, -4.4, 29.69], [-5.81, -7.13, 29.69], [-6.67, -5.69, 27.34], [-3.99, -5.79, 27.46], [-5.27, -4.94, 24.43], [-5.8, -7.39, 25.29], [-8.55, -7.13, 34.39], [-9.46, -9.86, 34.1], [-10.37, -8.5, 32.0], [-7.64, -8.5, 32.04], [-8.54, -7.13, 29.69], [-9.45, -9.86, 29.69], [-10.39, -8.49, 27.39], [-7.66, -8.49, 27.41], [-8.5, -6.98, 25.19], [-9.55, -9.63, 25.14], [-12.19, -9.86, 34.39], [-9.46, -1.67, 34.1], [-10.37, -0.3, 32.0], [-7.64, -0.3, 32.04], [-12.18, -9.86, 29.69], [-9.45, -1.67, 29.69], [-10.4, -0.37, 27.23], [-7.72, -0.14, 27.03], [-12.36, -9.61, 24.55], [-9.47, -1.61, 25.03], [-1.27, -1.67, 34.39], [-2.18, -4.4, 34.1], [-3.09, -3.03, 32.0], [-11.28, -3.04, 32.04], [-1.26, -1.67, 29.69], [-2.17, -4.4, 29.69], [-3.08, -3.08, 27.39], [-11.26, -3.07, 27.43], [-1.38, -1.75, 24.49], [-2.29, -4.41, 25.24], [-6.73, -9.86, 34.39], [-4.0, -1.67, 34.1], [-4.91, -0.3, 32.0], [-2.18, -0.3, 32.04], [-6.72, -9.86, 29.69], [-3.99, -1.67, 29.69], [-5.04, -0.32, 27.31], [-2.24, -0.36, 27.45], [-6.82, -9.95, 25.24], [-3.91, -1.86, 25.3], [-6.73, -1.67, 34.39], [-7.64, -4.4, 34.1], [-8.55, -3.03, 32.0], [-5.82, -3.04, 32.04], [-6.72, -1.67, 29.69], [-7.63, -4.4, 29.69], [-8.49, -2.83, 27.35], [-5.81, -3.0, 27.41], [-6.36, -1.59, 24.56], [-7.66, -4.14, 25.26]], "relaxed_positions_A": [[-10.92, -7.28, 6.57], [-9.1, -5.47, 6.64], [-9.1, -5.46, 9.12], [-10.92, -7.28, 9.12], [-10.92, -7.28, 11.7], [-9.1, -5.46, 11.7], [-9.1, -5.46, 14.27], [-10.92, -7.28, 14.27], [-10.92, -7.28, 16.85], [-9.1, -5.46, 16.85], [-9.1, -5.5, 19.4], [-10.96, -7.33, 19.38], [-10.89, -7.24, 22.18], [-9.13, -5.52, 21.8], [-10.92, -3.64, 6.57], [-9.1, -1.82, 6.64], [-9.1, -1.82, 9.12], [-10.92, -3.64, 9.12], [-10.92, -3.64, 11.7], [-9.1, -1.82, 11.7], [-9.1, -1.82, 14.27], [-10.92, -3.64, 14.27], [-10.92, -3.64, 16.85], [-9.1, -1.82, 16.85], [-9.11, -1.82, 19.36], [-10.96, -3.62, 19.41], [-10.83, -3.68, 21.94], [-9.14, -1.8, 21.69], [-7.28, -7.28, 6.57], [-5.46, -5.47, 6.64], [-5.46, -5.46, 9.12], [-7.28, -7.28, 9.12], [-7.28, -7.28, 11.7], [-5.46, -5.46, 11.7], [-5.46, -5.46, 14.27], [-7.28, -7.28, 14.27], [-7.28, -7.28, 16.85], [-5.46, -5.46, 16.85], [-5.44, -5.43, 19.46], [-7.22, -7.22, 19.43], [-7.29, -7.35, 22.05], [-5.31, -5.22, 22.46], [-7.28, -3.64, 6.57], [-5.46, -1.82, 6.64], [-5.46, -1.82, 9.12], [-7.28, -3.64, 9.12], [-7.28, -3.64, 11.7], [-5.46, -1.82, 11.7], [-5.46, -1.82, 14.27], [-7.28, -3.64, 14.27], [-7.28, -3.64, 16.85], [-5.46, -1.82, 16.85], [-5.48, -1.84, 19.41], [-7.22, -3.66, 19.44], [-7.49, -3.64, 22.1], [-5.89, -1.74, 22.6], [-10.92, -10.92, 6.57], [-9.1, -9.11, 6.64], [-9.1, -9.1, 9.12], [-10.92, -10.92, 9.12], [-7.28, 0.0, 11.7], [-9.1, -9.1, 11.7], [-9.1, -9.1, 14.27], [-7.28, 0.0, 14.27], [-7.28, 0.0, 16.85], [-9.1, -9.1, 16.85], [-9.09, -9.06, 19.38], [-10.92, -10.9, 19.38], [-10.94, -10.86, 21.86], [-9.06, -9.09, 21.72], [-3.64, -7.28, 6.57], [-12.74, -5.47, 6.64], [-1.82, -5.46, 9.12], [-3.64, -7.28, 9.12], [-3.64, -7.28, 11.7], [-1.82, -5.46, 11.7], [-1.82, -5.46, 14.27], [-3.64, -7.28, 14.27], [-3.64, -7.28, 16.85], [-12.74, -5.46, 16.85], [-12.73, -5.49, 19.41], [-3.65, -7.3, 19.5], [-3.68, -7.33, 22.11], [-12.76, -5.52, 21.76], [-3.64, -3.64, 6.57], [-1.82, -1.82, 6.64], [-1.82, -1.82, 9.12], [-3.64, -3.64, 9.12], [-3.64, -3.64, 11.7], [-1.82, -1.82, 11.7], [-1.82, -1.82, 14.27], [-3.64, -3.64, 14.27], [-3.64, -3.64, 16.85], [-1.82, -1.82, 16.85], [-1.8, -1.8, 19.41], [-3.65, -3.57, 19.53], [-3.36, -3.67, 22.19], [-1.63, -1.79, 22.48], [-7.28, -10.92, 6.57], [-5.46, -9.11, 6.64], [-5.46, -9.1, 9.12], [-7.28, -10.92, 9.12], [-3.64, 0.0, 11.7], [-5.46, -9.1, 11.7], [-5.46, -9.1, 14.27], [-3.64, 0.0, 14.27], [-3.64, 0.0, 16.85], [-5.46, -9.1, 16.85], [-5.47, -9.11, 19.42], [-3.66, -0.11, 19.5], [-7.37, -10.82, 22.1], [-5.52, -9.12, 21.78], [-3.64, -10.92, 6.57], [-12.74, -9.11, 6.64], [-12.74, -9.1, 9.12], [-3.64, -10.92, 9.12], [0.0, 0.0, 11.7], [-12.74, -9.1, 11.7], [-12.74, -9.1, 14.27], [0.0, 0.0, 14.27], [0.0, 0.0, 16.85], [-12.74, -9.1, 16.85], [-12.75, -9.09, 19.36], [-14.56, -10.9, 19.42], [-14.51, -10.9, 22.1], [-12.63, -9.22, 22.57], [-10.39, -4.41, 34.45], [-11.3, -7.14, 34.16], [-12.2, -5.78, 32.06], [-9.48, -5.78, 32.1], [-10.38, -4.41, 29.75], [-11.29, -7.14, 29.75], [-12.19, -5.74, 27.49], [-9.43, -5.66, 27.47], [-10.42, -4.35, 25.25], [-11.28, -7.06, 25.35], [-3.1, -7.14, 34.45], [-4.02, -9.87, 34.16], [-4.92, -8.51, 32.06], [-13.12, -8.51, 32.1], [-3.1, -7.14, 29.75], [-4.01, -9.87, 29.75], [-4.9, -8.56, 27.51], [-13.11, -8.56, 27.44], [-3.08, -7.09, 25.34], [-4.07, -9.87, 25.24], [-4.92, -4.41, 34.45], [-5.84, -7.14, 34.16], [-6.74, -5.78, 32.06], [-4.01, -5.78, 32.1], [-4.92, -4.41, 29.75], [-5.83, -7.14, 29.75], [-6.69, -5.71, 27.37], [-4.0, -5.8, 27.5], [-5.24, -4.9, 24.48], [-5.82, -7.36, 25.32], [-8.57, -7.14, 34.45], [-9.48, -9.87, 34.16], [-10.38, -8.51, 32.06], [-7.66, -8.51, 32.1], [-8.56, -7.14, 29.75], [-9.47, -9.87, 29.75], [-10.4, -8.51, 27.41], [-7.66, -8.51, 27.47], [-8.53, -7.02, 25.25], [-9.54, -9.74, 25.19], [-12.21, -9.87, 34.45], [-9.48, -1.68, 34.16], [-10.38, -0.31, 32.06], [-7.66, -0.32, 32.1], [-12.2, -9.87, 29.75], [-9.47, -1.68, 29.75], [-10.42, -0.36, 27.24], [-7.74, -0.13, 27.16], [-12.33, -9.64, 24.6], [-9.43, -1.63, 25.07], [-1.28, -1.68, 34.45], [-2.2, -4.41, 34.16], [-3.1, -3.05, 32.06], [-11.3, -3.05, 32.1], [-1.28, -1.68, 29.75], [-2.19, -4.41, 29.75], [-3.09, -3.09, 27.39], [-11.26, -3.05, 27.49], [-1.37, -1.75, 24.52], [-2.28, -4.41, 25.24], [-6.75, -9.87, 34.45], [-4.02, -1.68, 34.16], [-4.92, -0.31, 32.06], [-2.19, -0.32, 32.1], [-6.74, -9.87, 29.75], [-4.01, -1.68, 29.75], [-5.05, -0.36, 27.35], [-2.24, -0.35, 27.5], [-6.79, -9.93, 25.27], [-3.9, -1.78, 25.31], [-6.75, -1.68, 34.45], [-7.66, -4.41, 34.16], [-8.56, -3.05, 32.06], [-5.84, -3.05, 32.1], [-6.74, -1.68, 29.75], [-7.65, -4.41, 29.75], [-8.48, -2.83, 27.35], [-5.8, -3.04, 27.46], [-6.39, -1.63, 24.56], [-7.69, -4.22, 25.28]], "largest_force_eV_per_A": 0.064}, "notes_on_the_results": {"warnings": ["The slab of SrO carries a field, by which its levels are put 0.19 eV lower at the interface than in its middle. The values are less sure for that."]}, "run_times": ["structure search with the learned potential PET-MAD and D3 (206 atoms): 180 s on 16 vCPUs (Intel Xeon).", "r²SCAN+rVV10 potentials and edges of a bulk crystal in our DFT code (2 atoms): 6 s on 16 vCPUs (Intel Xeon).", "HSE06 band edges of a bulk crystal in our DFT code (2 atoms): 6 s on 16 vCPUs (Intel Xeon).", "r²SCAN+rVV10 relaxation of a slab in our DFT code (206 atoms): 13,513 s on 16 vCPUs (Intel Xeon).", "r²SCAN+rVV10 single point of a slab in our DFT code (206 atoms): 3,820 s on 60 vCPUs (Intel Xeon).", "r²SCAN+rVV10 relaxation of a slab in our DFT code, 2 runs (80 to 126 atoms): 60 to 109 s each on 16 vCPUs (AMD EPYC, Intel Xeon).", "r²SCAN+rVV10 single point of a slab in our DFT code, 2 runs (80 to 126 atoms): 109 to 214 s each on 16 vCPUs (Intel Xeon)."]}